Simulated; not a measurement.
{"formula": "Ac3Ga6O14", "space_group": "P321", "property": "magnetic ground state among collinear orders", "method": {"name": "r²SCAN", "program": "dft", "known_error": "On oxides and halides that come out as metals without a U in our tests, it told rightly whether a magnet has a net moment or is an antiferromagnet in 25 of 44, and gave moments to 32 of 38 that have no magnetic order."}, "notes": ["The moments are spins alone, and a site's is that within a sphere whose radius is about 0.4 of its atom's shortest bond.", "A label such as O2 counts that element's sites, in the structure's order.", "The values with spin–orbit coupling rest on a further run, with no atom moved and the spins started along c. All the others leave it out.", "Without a U, r²SCAN can turn an insulating oxide or halide with moments into a metal.", "r²SCAN can give a metal moments that are too large, or that the real one lacks, and can choose the wrong order."], "caution": "Some of these results are doubtful; see the notes after them.", "structure": {"cell": {"a": 8.398, "c": 5.168}, "sites": [["Ga", "1a", 0, 0, 0], ["Ga", "2d", "1/3", "2/3", 0.4726], ["Ga", "3f", 0.7608, 0, 0.5], ["Ac", "3e", 0.4227, 0, 0], ["O", "2d", "1/3", "2/3", 0.8217], ["O", "6g", 0.0849, 0.2166, 0.7651], ["O", "6g", 0.1544, 0.6992, 0.3149]], "relaxed_in": "r²SCAN", "starting_structure": "a guess, made by putting other elements into another crystal's structure, and relaxing or resizing it with learned potentials"}, "values": {"magnetic_order": "ferromagnetic", "kind_of_order_is_decided_in_this_method": true, "net_moment_μB_per_formula_unit": 1.0, "magnetisation_T": 0.037, "site_moments_μB": {"O2": 0.13}, "spin_polarisation_at_fermi_level_percent": -100, "whole_band_gap_of_the_insulating_spin_eV": 4.11, "with_spin_orbit": {"net_spin_moment_μB_per_formula_unit": 0.98}, "without_it_on_the_same_k_points": {"net_spin_moment_μB_per_formula_unit": 1.0}, "list_of_orders": [{"order": "parallel spins", "energy_meV_per_magnetic_atom": 0}, {"order": "no moments", "energy_meV_per_magnetic_atom": 11.3}]}, "ground_state": {"method": "r²SCAN", "program": "dft", "energy_above_hull_meV_per_atom": 41}, "notes_on_the_results": {"notes": ["By their coarse meshes of k-points, the list's energies can be several meV off.", "The polarisation is averaged over about 0.1 eV, and is negative since it favours the minority spin.", "This is the lowest state found from seven collinear starts. The list's distances and energies, per magnetic atom, are from rougher runs with fewer k-points, on the structure relaxed from parallel spins. With the two compared states relaxed and with the full k-points, the best other state lies 10.9 meV per magnetic atom higher. The atoms that count as magnetic here are 3/7 of the O.", "The ground state's Fermi level lies about 0.1 eV below a gap of about 3.8 eV, with 1 hole between them for every 23 atoms. A functional without exact exchange, or a high symmetry, can spread out a carrier that the real crystal traps. It is a half-metal, with its gap in the majority spin."]}}